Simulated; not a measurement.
{"series": "Paramagnetic pairs with Ga on a site of Al in θ-Al₂O₃, at the charge +1", "what_changes": "its partner (a small v is a vacancy)", "about": "These values are gathered from the members' own records, and the series may have further members that aren't given here. A pair of members is compared in the methods that have both. The methods disagree on it if two put it in opposite orders, each by more than any stated margin, and it's otherwise too close to tell if one is within that margin. Signs are counted likewise. A percentage is null where the mean size is within the margin. Agreement between methods doesn't show that they're right.", "quantities": [{"quantity": "the principal hyperfine coupling of ²⁷Al, for the shell and along the axis where it's largest in HSE06, in MHz", "methods_and_checks": ["These are calculated by DFT in VASP, in HSE06, a dielectric-dependent PBE0, r²SCAN and PBEsol, all at HSE06's static structure, with no spin–orbit coupling. Even in the hybrids, a small isotropic part can be off by tens of per cent or more for that reason, as each record's tests on radicals show. Each cell has one k-point. For the same spin density a coupling goes as 1/S. Against measured couplings, HSE06's median error in size was 7% for nuclei other than transition-metal guests' own, which passed our check, and 39% for those, which missed it: d³ and d⁵ ions were too small, and the d⁷ and d⁸ ions of Co, Ni and Cu too large."], "members": [{"member": "Mg_Al, S = 1", "note": "on site 1 of Al's 2 kinds (4 O at a mean 1.77 Å in the crystal) and site 2 of Al's 2 kinds (6 O at a mean 1.93 Å in the crystal)", "HSE06": -12.1, "DD-PBE0": -12.6, "r²SCAN": -10.6, "PBEsol": -8.02}, {"member": "v_O, S = 1/2", "note": "on site 1 of Al's 2 kinds (4 O at a mean 1.77 Å in the crystal) and site 1 of O's 3 kinds (3 Al at a mean 1.83 Å in the crystal); never the lowest charge", "HSE06": 23.2, "DD-PBE0": 21.0, "r²SCAN": 23.2, "PBEsol": 31.5}], "agreement": {"margin": 1.0, "all methods": {"on_each_member's_sign": {"agree": 2, "disagree": 0}, "on_each_pair's_order": {"agree": 1, "disagree": 0}}, "DD-PBE0 against HSE06": {"on_each_member's_sign": {"agree": 2, "disagree": 0}, "on_each_pair's_order": {"agree": 1, "disagree": 0}, "mean_difference": -1.35, "mean_absolute_difference_as_percent_of_the_mean_size": 7.6, "mean_absolute_difference_in_changes_between_members_as_percent_of_their_mean_size": 4.8}, "r²SCAN against HSE06": {"on_each_member's_sign": {"agree": 2, "disagree": 0}, "on_each_pair's_order": {"agree": 1, "disagree": 0}, "mean_difference": 0.75, "mean_absolute_difference_as_percent_of_the_mean_size": 4.2, "mean_absolute_difference_in_changes_between_members_as_percent_of_their_mean_size": 4.2}, "PBEsol against HSE06": {"on_each_member's_sign": {"agree": 2, "disagree": 0}, "on_each_pair's_order": {"agree": 1, "disagree": 0}, "mean_difference": 6.19, "mean_absolute_difference_as_percent_of_the_mean_size": 35.1, "mean_absolute_difference_in_changes_between_members_as_percent_of_their_mean_size": 12.0}}}, {"quantity": "the principal hyperfine coupling of ¹⁷O, for the shell and along the axis where it's largest in HSE06, in MHz", "methods_and_checks": ["These are calculated by DFT in VASP, in HSE06, a dielectric-dependent PBE0, r²SCAN and PBEsol, all at HSE06's static structure, with no spin–orbit coupling. Even in the hybrids, a small isotropic part can be off by tens of per cent or more for that reason, as each record's tests on radicals show. Each cell has one k-point. For the same spin density a coupling goes as 1/S. Against measured couplings, HSE06's median error in size was 7% for nuclei other than transition-metal guests' own, which passed our check, and 39% for those, which missed it: d³ and d⁵ ions were too small, and the d⁷ and d⁸ ions of Co, Ni and Cu too large."], "members": [{"member": "Mg_Al, S = 1", "note": "on site 1 of Al's 2 kinds (4 O at a mean 1.77 Å in the crystal) and site 2 of Al's 2 kinds (6 O at a mean 1.93 Å in the crystal)", "HSE06": -147.0, "DD-PBE0": -159.0, "r²SCAN": -133.0, "PBEsol": -78.8}, {"member": "v_O, S = 1/2", "note": "on site 1 of Al's 2 kinds (4 O at a mean 1.77 Å in the crystal) and site 1 of O's 3 kinds (3 Al at a mean 1.83 Å in the crystal); never the lowest charge", "HSE06": -57.9, "DD-PBE0": -59.0, "r²SCAN": -61.4, "PBEsol": -55.0}], "agreement": {"margin": 1.0, "all methods": {"on_each_member's_sign": {"agree": 2, "disagree": 0}, "on_each_pair's_order": {"agree": 1, "disagree": 0}}, "DD-PBE0 against HSE06": {"on_each_member's_sign": {"agree": 2, "disagree": 0}, "on_each_pair's_order": {"agree": 1, "disagree": 0}, "mean_difference": -6.55, "mean_absolute_difference_as_percent_of_the_mean_size": 6.4, "mean_absolute_difference_in_changes_between_members_as_percent_of_their_mean_size": 12.2}, "r²SCAN against HSE06": {"on_each_member's_sign": {"agree": 2, "disagree": 0}, "on_each_pair's_order": {"agree": 1, "disagree": 0}, "mean_difference": 5.25, "mean_absolute_difference_as_percent_of_the_mean_size": 8.5, "mean_absolute_difference_in_changes_between_members_as_percent_of_their_mean_size": 19.6}, "PBEsol against HSE06": {"on_each_member's_sign": {"agree": 2, "disagree": 0}, "on_each_pair's_order": {"agree": 1, "disagree": 0}, "mean_difference": 35.5, "mean_absolute_difference_as_percent_of_the_mean_size": 34.7, "mean_absolute_difference_in_changes_between_members_as_percent_of_their_mean_size": 73.3}}}]}